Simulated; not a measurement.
{"formula": "Y6NiPd", "space_group": "Pmc2_1", "property": "orbital make-up of the electronic states", "method": {"name": "r²SCAN, with Löwdin's projections of the states", "program": "our DFT code", "known_error": "In our tests on 61 crystals, our DFT code and VASP agreed within 0.05 eV on a centre and 1 point on a share nine times in ten, but another choice of orbitals often changes a share by 10 to 60% of itself, and typically moves a centre by 0.1 eV, or by 0.3 for an early metal's d and 0.7 for a metal's p."}, "notes": ["Our DFT code projects the states on free atoms' orbitals, made orthogonal by Löwdin's method, and our own script averages over energy, so counts and shares are approximate.", "A shell's centre is the mean energy of the middle 80% of its filled states, over all its element's atoms, and its marks are the means around their 10% and 90% points. Its count includes its share of the bonds, so a formally empty shell has one too.", "Energies are from the Fermi level, and states are counted down to −12 eV, or −17 for Y 4d. A shell may have gaps between its marks, so its centre is a mean and needn't be a level. Weight in a distant band can pull a mark far out, and the centre too.", "Densities of states are of both spins, and are converged to about 5%, except beside narrow peaks and in dips. Those at the Fermi level are averaged over about 0.1 eV, so beside a steep edge they take in its tail.", "The rest of the states lies in shells that aren't named, such as most elements' outer s, or in no orbital, as between the atoms. Most metals' empty p shells aren't projected on, so their neighbours' counts and shares take in part of that weight.", "The d shell of Y is wide enough to take in part of the neighbours' states, so its weight in the filled states and at the Fermi level can be too high."], "caution": "The crystal's structure or ground state is in some doubt; see the notes after the results.", "structure": {"cell": {"a": 9.878, "b": 6.385, "c": 6.971}, "sites": [["Y", "2a", 0, 0.1044, 0], ["Y", "2b", 0.5, 0.3886, 0.0671], ["Y", "4c", 0.1781, 0.4316, 0.3653], ["Y", "4c", 0.3091, 0.0735, 0.7097], ["Ni", "2a", 0, 0.3041, 0.6539], ["Pd", "2b", 0.5, 0.1865, 0.422]], "relaxed_in": "r²SCAN", "starting_structure": "a guess, made by putting other elements into another crystal's structure, and relaxing or resizing it with learned potentials"}, "values": {"filled_shells": {"Y 4d": {"electrons_per_atom": 2.0, "centre_eV": -1.28, "lower_mark_eV": -3.3, "upper_mark_eV": -0.2}, "Ni 3d": {"electrons_per_atom": 8.9, "centre_eV": -2.02, "lower_mark_eV": -2.3, "upper_mark_eV": -1.4}, "Pd 4d": {"electrons_per_atom": 9.2, "centre_eV": -3.73, "lower_mark_eV": -4.0, "upper_mark_eV": -3.3}}, "states_at_the_fermi_level_per_eV_per_atom": 0.82, "mean_states_per_eV_per_atom_in_ranges_from_the_fermi_level": {"−1.5 to 0 eV": 0.82, "−0.3 to 0 eV": 1.09, "0 to 0.3 eV": 0.88, "0 to 1.5 eV": 1.16}, "shares_at_the_fermi_level_percent": {"Y 4d": 77, "Ni 3d": 4, "Pd 4d": 1, "the rest": 18}, "states_at_the_fermi_level_per_eV_per_atom_of_its_element": {"Y 4d": 0.85, "Ni 3d": 0.25, "Pd 4d": 0.085}}, "ground_state": {"method": "r²SCAN", "program": "our DFT code", "energy_above_hull_meV_per_atom": 0, "magnetic_order": "ferromagnetic"}, "notes_on_the_results": {"notes": ["Within 1.5 eV of the Fermi level the density of states, per eV and atom and averaged over about 0.1 eV, is highest (1.53) at +1.25 eV. Within 1.5 eV of the Fermi level it is lowest (0.48) at −1.25 eV.", "The remaining notes are on the crystal's structure and ground state.", "DFT often gives a metal weak moments that the real one lacks, so this one's may not be real."]}, "run_times": {"this_property": ["Our DFT code, r²SCAN single point with density of states (16 atoms, 120 k-points, 770-point k-mesh for the density of states, spin-polarised): 5.7 min on 16 vCPUs (AMD EPYC)."]}}